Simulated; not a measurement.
{"formula": "ZrV5Mo6", "space_group": "Immm", "property": "orbital make-up of the electronic states", "method": {"name": "r²SCAN, with Löwdin's projections of the states", "program": "our DFT code", "known_error": "In our tests on 61 crystals, our DFT code and VASP agreed within 0.05 eV on a centre and 1 point on a share nine times in ten, but another choice of orbitals often changes a share by 10 to 60% of itself, and typically moves a centre by 0.1 eV, or by 0.3 for an early metal's d and 0.7 for a metal's p."}, "notes": ["Our DFT code projects the states on free atoms' orbitals, made orthogonal by Löwdin's method, and our own script averages over energy, so counts and shares are approximate.", "A shell's centre is the mean energy of the middle 80% of its filled states, over all its element's atoms, and its marks are the means around their 10% and 90% points. Its count includes its share of the bonds, so a formally empty shell has one too.", "Energies are from the Fermi level, and states are counted down to −17 eV. A shell may have gaps between its marks, so its centre is a mean and needn't be a level. Weight in a distant band can pull a mark far out, and the centre too.", "Densities of states are of both spins, and are converged to about 5%, except beside narrow peaks and in dips. Those at the Fermi level are averaged over about 0.1 eV, so beside a steep edge they take in its tail.", "The rest of the states lies in shells that aren't named, such as most elements' outer s, or in no orbital, as between the atoms. Most metals' empty p shells aren't projected on, so their neighbours' counts and shares take in part of that weight."], "structure": {"cell": {"a": 4.393, "b": 6.217, "c": 13.128}, "sites": [["Zr", "2a", 0, 0, 0], ["V", "2d", 0.5, 0, 0.5], ["V", "4i", 0, 0, 0.333], ["V", "4j", 0.5, 0, 0.1703], ["Mo", "4h", 0, 0.2388, 0.5], ["Mo", "8l", 0, 0.2556, 0.1712]], "relaxed_in": "r²SCAN", "starting_structure": "a guess, made by putting other elements into a known structure and scaling its cell"}, "values": {"filled_shells": {"Zr 4d": {"electrons_per_atom": 3.3, "centre_eV": -2.01, "lower_mark_eV": -3.8, "upper_mark_eV": -0.4}, "V 3d": {"electrons_per_atom": 3.8, "centre_eV": -1.55, "lower_mark_eV": -3.3, "upper_mark_eV": -0.3}, "Mo 4d": {"electrons_per_atom": 5.4, "centre_eV": -2.02, "lower_mark_eV": -3.7, "upper_mark_eV": -0.5}}, "states_at_the_fermi_level_per_eV_per_atom": 0.8, "mean_states_per_eV_per_atom_in_ranges_from_the_fermi_level": {"−1.5 to 0 eV": 1.39, "−0.3 to 0 eV": 1.22, "0 to 0.3 eV": 0.62, "0 to 1.5 eV": 0.6}, "shares_at_the_fermi_level_percent": {"Mo 4d": 39, "V 3d": 38, "Zr 4d": 6, "the rest": 18}, "states_at_the_fermi_level_per_eV_per_atom_of_its_element": {"Zr 4d": 0.56, "V 3d": 0.72, "Mo 4d": 0.62}}, "ground_state": {"method": "r²SCAN", "program": "our DFT code", "energy_above_hull_meV_per_atom": 91, "magnetic_order": "none"}, "notes_on_the_results": {"notes": ["Within 1.5 eV of the Fermi level the density of states, per eV and atom and averaged over about 0.1 eV, is highest (1.75) at −0.60 eV. Within 1.5 eV of the Fermi level it is lowest (0.46) at +0.80 eV."]}, "run_times": {"this_property": ["Our DFT code, r²SCAN single point with density of states (12 atoms, 9×9×9 k-mesh, 16×16×16 k-mesh for the density of states): 56 s on 16 vCPUs (AMD EPYC)."]}}